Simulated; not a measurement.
{"formula": "Y8CuAl3", "space_group": "P6_3mc", "property": "Bader charges", "method": {"name": "r²SCAN, with Bader's analysis of the density", "program": "our DFT code", "known_error": "In our tests on over 100 crystals, our DFT code's and VASP's mean charges of an element differed by 0.01 e in the median, and by about 0.3 e at most, in perchlorates, where our DFT code's match a calculation with all the electrons."}, "notes": ["Sites are numbered by element in the order of the structure's list, and are given only where an element's atoms differ by 0.05 e or more.", "A Bader charge is not an oxidation state: in a salt it's usually smaller, and in an alloy it also counts how the atoms share the space.", "Our own script averages the atoms' charges, and gives any maximum of the density on a bond between two like atoms of a non-metal or metalloid to those atoms.", "Electrons between the atoms, as in an electride, count as an atom's unless the density has a maximum there."], "structure": {"cell": {"a": 10.379, "c": 6.778}, "sites": [["Y", "2a", 0, 0, 0], ["Y", "2b", "1/3", "2/3", 0.1171], ["Y", "6c", 0.1717, 0.8283, 0.7655], ["Y", "6c", 0.473, 0.527, 0.4797], ["Cu", "2b", "1/3", "2/3", 0.7131], ["Al", "6c", 0.1647, 0.8353, 0.246]], "relaxed_in": "r²SCAN", "starting_structure": "a guess, made by putting other elements into another crystal's structure, and relaxing or resizing it with learned potentials"}, "values": {"mean_charges_e": {"Y": 1.23, "Cu": -2.64, "Al": -2.4}, "charges_of_unlike_sites_e": {"Y1": 1.26, "Y2": 1.26, "Y3": 1.24, "Y4": 1.2}, "mean_basin_volumes_Å3": {"Y": 20.1, "Cu": 34.7, "Al": 40.4}}, "ground_state": {"method": "r²SCAN", "program": "our DFT code", "energy_above_hull_meV_per_atom": 3, "magnetic_order": "none"}, "run_times": {"this_property": ["Our DFT code, r²SCAN single point with Bader charges (24 atoms, 200 k-points): 33 s on 16 vCPUs (AMD EPYC)."]}}